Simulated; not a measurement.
{"material": "I4/mcm CuAl₂(110) on Pa-3 RuSe₂(100)", "family": "metals on semiconductors and insulators", "design": {"substrate": "RuSe2", "film": "CuAl2", "fit": 1}, "method": "One abrupt interface between two stoichiometric slabs in vacuum, at 0 K, with the film strained to the substrate. Each crystal was relaxed beforehand in r²SCAN+rVV10 in VASP. The learned potential PET-MAD ranked its faces and endings, and with D3 chose the arrangement, and but for a ferromagnet set the film's thinning and inner displacements and each slab's far face, which DFT holds as they are. r²SCAN+rVV10 in our DFT code (PAW, 480 eV, dipole correction) relaxed up to 6 Å on each side of the interface, and the same atoms of each slab alone, for up to three pairs of endings. The values are those of the pair with the highest work of separation less what its two cuts cost in the potential. Band edges are those of the unstrained bulk crystals in HSE06, plus any spin–orbit shift from r²SCAN in VASP, lined up by the atoms' potentials in each slab's middle, and followed to the interface along any field there.", "check_against_measurements": {"summary": "The barriers were compared with published measurements on 249 pairs, whatever face was measured and with a pair's two barriers related by its measured gap, and were 0.45 eV off for electrons and 0.53 for holes (root mean square), with the largest misses on wide gaps. Their differences between two substrates under one metal beat predicting none, though for electrons only narrowly without the gaps of over 5 eV, but those between two metals on one substrate didn't: they were 0.44 eV off against 0.38, though 70% of those measured at 0.2 eV or more had the right sign. The works were compared with those of 62 pairs, mostly from liquid drops on ceramics or glass and then raised by 28% (the median by which the solid metals' calculated surface energies exceed their liquids' measured surface tensions), and were 0.76 J/m² too high on average, most of all on nitrides, SiC and diamond, and their differences were worse than predicting none (1.04 against 0.54 J/m²). The dipole is unchecked. Where two metals' barriers were calculated to differ by 0.65 eV or more, the measured difference was typically a third of that, so a ranking of metals is the calculation's, and may not hold in real contacts. The 25 electron barriers that were calculated at 0.6 eV or less, with 1.5 eV or more for holes, were 0.5 eV too low on average. About a fifth of the library was added after this comparison: most of its magnets, ordered alloys and semimetals, every crystal of over 24 atoms, and those with Pr, Nd or a noble gas. Eleven electron barriers with those metals, seven of them Cr's, were then 0.77 eV off, or 0.43 without Cr on BN, which was 2.2 eV too low. Three more were stopped unfinished.", "properties": {"electron barrier": {"bar": "missed, with an error in a change of substrate of 0.63 eV, against a bar of 0.40 and 1.31 for predicting no change", "least_change_taken_as_resolved": "0.65 eV"}, "hole barrier": {"bar": "missed, with an error in a change of substrate of 0.80 eV, against a bar of 0.40 and 1.71 for predicting no change", "least_change_taken_as_resolved": "0.8 eV"}}, "failed": {"a barrier's change between two metals on one substrate": "an error of 0.44 eV, against a bar of 0.40 and 0.38 for predicting no change", "work of separation": "an error in a change of 1.04 J/m², against a bar of 0.45 and 0.54 for predicting no change"}}, "known_limit": "Against measurements of liquid metals on crystals with a gap, this method's works of separation did worse than predicting no change. They are those of ideal, clean faces, and can be many times the measured ones, above all on diamond, SiC and nitrides. Where a line on other endings gives only their values, their warnings weren't printed. Such an ending may have a field, charge in its bands, next to no gap or rearranged atoms, as about half of those in a test of junctions did.", "warnings": ["Nothing tests whether the two crystals would react, or whether this interface could be grown. Other faces, endings or oxygen contents can give very different values."], "caution": "Some of these results are doubtful; see the notes after them.", "substrate": {"formula": "RuSe2", "space_group": "Pa-3", "lattice_lengths_A": [5.957, 5.957, 5.957], "face": "(100)", "cells_in_the_ending": 1, "outer_planes_before_relaxing": "Se₂, Ru₂ at 0.7 Å, Se₂ at 1.4 Å, Se₂ at 3.0 Å", "hse06_gap_eV": 1.23, "spin_orbit_coupling_included": true, "bare_ionisation_energy_eV": 5.94, "bare_electron_affinity_eV": 4.72}, "film": {"formula": "CuAl2", "space_group": "I4/mcm", "lattice_lengths_A": [5.99, 5.99, 4.791], "face": "(110)", "cells_in_the_ending": 1, "outer_planes_before_relaxing": "Al₂, Al at 1.3 Å, Cu₂ at 2.1 Å, Al at 2.9 Å", "bare_work_function_eV": 4.55}, "fit": "5 cells of CuAl₂(110) on 3 of RuSe₂(100), with [1-13] along [011], in 106.5 Å² and 234 atoms; the film is strained by +4.2% and +0.7% in the plane and −1.9% along its normal", "values": {"electron_barrier_eV": -0.13, "hole_barrier_eV": 1.35, "work_of_separation_J_per_m2": 2.01, "shortest_distance_across_A": 2.39, "interface_dipole_eV": -0.04}, "standard_errors": {"electron_barrier_eV": 0.2, "hole_barrier_eV": 0.2}, "definitions": {"electron_barrier_eV": "The substrate's conduction edge less the Fermi level.", "hole_barrier_eV": "The Fermi level less the substrate's valence edge.", "work_of_separation_J_per_m2": "The energy to part the interface into two relaxed slabs, with the film still strained.", "shortest_distance_across_A": "The shortest distance between an atom of the substrate and one of the film.", "interface_dipole_eV": "How far joining raises the film's levels against the substrate's, from where a common vacuum level puts them.", "standard_errors": "Rough allowances for tied endings, a field in a slab or charge in r²SCAN's bands. They aren't statistical, and leave out the method's own error."}, "search": ["the learned potential PET-MAD, with D3's dispersion, relaxed 32 placings of 2 pairs of endings, and has a work of separation of 2.00 J/m² for this one", "RuSe₂ ends, before relaxing and in one cell of its face, in Se₂, Ru₂ at 0.7 Å, Se₂ at 1.4 Å, Se₂ at 3.0 Å", "CuAl₂ ends, before relaxing and in one cell of its face, in Al₂, Al at 1.3 Å, Cu₂ at 2.1 Å, Al at 2.9 Å"], "other_endings": ["in the same DFT with CuAl₂ ending in Al, Cu₂ at 0.8 Å, Al at 1.5 Å, Al₂ at 2.9 Å, which ranks 0.64 J/m² behind: electron barrier −0.07 eV, hole barrier 1.29 eV, dipole −0.17 eV and work of separation 1.37 J/m²"], "bonding": "shortest distance across 2.39 Å (Al–Se, the film's atom first); contacts within 1.17 times their covalent radii and 0.7 Å of both atoms' shortest: Al–Se 14.1 per nm² at 2.39–2.80 Å, Al–Ru 13.2 per nm² at 2.39–2.91 Å", "structure": {"cell_A": [[5.957, 5.957, 0.0], [-11.914, 5.957, 0.0], [0.0, 0.0, 48.0]], "symbols": "Se Se Ru Ru Se Se Se Se Ru Ru Se Se Se Se Ru Ru Se Se Se Se Ru Ru Se Se Se Se Ru Ru Se Se Se Se Ru Ru Se Se Se Se Ru Ru Se Se Se Se Ru Ru Se Se Se Se Ru Ru Se Se Se Se Ru Ru Se Se Se Se Ru Ru Se Se Se Se Ru Ru Se Se Se Se Ru Ru Se Se Se Se Ru Ru Se Se Se Se Ru Ru Se Se Se Se Ru Ru Se Se Se Se Ru Ru Se Se Se Se Ru Ru Se Se Se Se Ru Ru Se Se Se Se Ru Ru Se Se Se Se Ru Ru Se Se Se Se Ru Ru Se Se Se Se Ru Ru Se Se Se Se Ru Ru Se Se Al Cu Cu Al Al Al Al Cu Cu Al Al Al Al Cu Cu Al Al Al Al Cu Cu Al Al Al Al Cu Cu Al Al Al Al Cu Cu Al Al Al Al Cu Cu Al Al Al Al Cu Cu Al Al Al Al Cu Cu Al Al Al Al Cu Cu Al Al Al Al Cu Cu Al Al Al Al Cu Cu Al Al Al Al Cu Cu Al Al Al Al Cu Cu Al Al Al Al Cu Cu Al Al Al", "substrate_atoms": 144, "positions_from_the_learned_potential_A": [[-2.25, 9.64, 6.74], [-0.73, 6.66, 6.75], [-6.03, 8.84, 7.57], [-2.91, 5.87, 7.57], [-3.7, 8.17, 8.08], [-5.24, 11.15, 8.08], [-8.21, 5.23, 9.71], [-0.72, 8.21, 9.71], [-5.96, 5.96, 10.41], [-2.97, 8.94, 10.41], [-3.7, 6.69, 11.12], [-5.23, 9.67, 11.12], [-2.26, 9.65, 12.68], [-0.71, 6.67, 12.68], [-5.96, 8.94, 13.39], [-2.98, 5.96, 13.39], [-3.69, 8.22, 14.11], [-5.24, 11.2, 14.11], [-8.22, 5.24, 15.66], [-0.71, 8.22, 15.66], [-5.96, 5.96, 16.37], [-2.98, 8.94, 16.37], [-3.69, 6.67, 17.08], [-5.24, 9.65, 17.08], [-2.26, 9.65, 18.63], [-0.71, 6.67, 18.63], [-5.96, 8.94, 19.35], [-2.98, 5.96, 19.35], [-3.69, 8.22, 20.06], [-5.24, 11.2, 20.06], [-8.22, 5.24, 21.61], [-0.71, 8.22, 21.61], [-5.96, 5.96, 22.33], [-2.98, 8.94, 22.33], [-3.69, 6.67, 23.04], [-5.24, 9.65, 23.04], [-2.27, 9.65, 24.61], [-0.72, 6.67, 24.59], [-5.96, 8.93, 25.34], [-2.97, 5.95, 25.35], [-3.71, 8.22, 26.07], [-5.24, 11.2, 26.06], [-8.15, 5.23, 27.6], [-0.8, 8.15, 27.46], [-5.96, 6.04, 28.36], [-2.93, 8.97, 28.42], [-3.77, 6.82, 29.2], [-5.19, 9.74, 29.09], [-8.21, 9.64, 6.74], [-6.69, 6.66, 6.75], [-0.07, 2.89, 7.57], [-8.87, 5.87, 7.57], [-9.65, 8.17, 8.08], [0.72, 5.19, 8.08], [3.7, 5.23, 9.71], [-6.68, 8.21, 9.71], [0.0, 0.01, 10.41], [2.98, 2.98, 10.41], [-9.66, 6.69, 11.12], [0.73, 3.71, 11.12], [3.69, 3.69, 12.68], [-6.67, 6.67, 12.68], [0.0, 2.98, 13.39], [-8.94, 5.96, 13.39], [2.26, 2.26, 14.11], [0.71, 5.24, 14.11], [3.69, 5.24, 15.66], [-6.67, 8.22, 15.66], [0.0, 0.0, 16.37], [2.98, 2.98, 16.37], [-9.65, 6.67, 17.08], [0.71, 3.69, 17.08], [3.69, 3.69, 18.63], [-6.67, 6.67, 18.63], [0.0, 2.98, 19.35], [-8.94, 5.96, 19.35], [2.26, 2.26, 20.06], [0.71, 5.24, 20.06], [3.69, 5.24, 21.61], [-6.67, 8.22, 21.61], [0.0, 0.0, 22.33], [2.98, 2.98, 22.33], [-9.65, 6.67, 23.04], [0.71, 3.69, 23.04], [-8.22, 9.64, 24.59], [-6.66, 6.66, 24.62], [0.0, 2.97, 25.32], [-8.93, 5.95, 25.35], [2.25, 2.27, 26.02], [0.71, 5.24, 26.01], [3.68, 5.24, 27.48], [-6.73, 8.23, 27.57], [5.85, 6.0, 28.41], [2.96, 3.06, 28.35], [-9.71, 6.77, 29.0], [0.75, 3.78, 29.12], [-2.25, 3.69, 6.74], [-0.73, 0.7, 6.75], [-0.07, 8.84, 7.57], [3.05, 5.87, 7.57], [-3.7, 2.22, 8.08], [-5.24, 5.19, 8.08], [-2.26, 5.23, 9.71], [-0.72, 2.26, 9.71], [0.0, 5.96, 10.41], [-2.97, 2.98, 10.41], [2.25, 6.69, 11.12], [-5.23, 3.71, 11.12], [-2.26, 3.69, 12.68], [-0.71, 0.71, 12.68], [-5.96, 2.98, 13.39], [2.98, 5.96, 13.39], [-3.69, 2.26, 14.11], [-5.24, 5.24, 14.11], [-2.26, 5.24, 15.66], [-0.71, 2.26, 15.66], [0.0, 5.96, 16.37], [-2.98, 2.98, 16.37], [2.26, 6.67, 17.08], [-5.24, 3.69, 17.08], [-2.26, 3.69, 18.63], [-0.71, 0.71, 18.63], [-5.96, 2.98, 19.35], [2.98, 5.96, 19.35], [-3.69, 2.26, 20.06], [-5.24, 5.24, 20.06], [-2.26, 5.24, 21.61], [-0.71, 2.26, 21.61], [0.0, 5.96, 22.33], [-2.98, 2.98, 22.33], [2.26, 6.67, 23.04], [-5.24, 3.69, 23.04], [-2.27, 3.7, 24.6], [-0.71, 0.71, 24.6], [-5.96, 2.99, 25.29], [2.98, 5.96, 25.29], [-3.7, 2.28, 26.01], [-5.22, 5.24, 26.06], [-2.22, 5.21, 27.63], [-0.71, 2.27, 27.58], [-0.02, 5.99, 28.34], [-2.89, 2.95, 28.32], [2.17, 6.75, 28.98], [-5.0, 3.89, 29.31], [-4.05, 4.36, 41.26], [-2.26, 2.57, 40.89], [-1.67, 4.96, 40.86], [1.31, 7.93, 40.22], [-2.72, 3.94, 38.8], [-5.38, 4.78, 38.8], [1.32, 7.94, 37.47], [-1.66, 4.96, 36.77], [-2.26, 2.58, 36.75], [-4.05, 4.36, 36.04], [2.65, 7.51, 34.67], [-0.03, 8.34, 34.67], [-4.09, 4.41, 33.34], [-2.26, 2.56, 32.54], [-1.7, 4.96, 32.54], [1.31, 7.92, 32.24], [-2.91, 4.05, 30.64], [-6.87, 5.16, 30.43], [-7.62, 7.93, 41.26], [-5.84, 6.15, 40.89], [-5.24, 8.53, 40.86], [-8.22, 5.55, 40.22], [-6.3, 7.51, 38.8], [-8.95, 8.36, 38.8], [-8.22, 5.55, 37.47], [-5.24, 8.53, 36.77], [-5.84, 6.15, 36.75], [-7.62, 7.94, 36.04], [-6.9, 5.15, 34.73], [-9.62, 6.02, 34.74], [-7.58, 7.96, 33.43], [-5.82, 6.14, 32.63], [-5.11, 8.48, 32.62], [-8.31, 5.64, 32.44], [-6.08, 7.69, 30.47], [-8.62, 8.28, 30.78], [-2.86, 9.13, 41.26], [-1.07, 7.34, 40.89], [-6.43, 3.76, 40.86], [-3.45, 6.74, 40.22], [-1.53, 8.71, 38.8], [-4.19, 9.55, 38.8], [-3.45, 6.75, 37.47], [-6.43, 3.77, 36.77], [-1.07, 7.34, 36.75], [-2.85, 9.13, 36.04], [-2.08, 6.32, 34.65], [-4.72, 7.11, 34.72], [-2.81, 8.98, 33.48], [-1.11, 7.39, 32.43], [-6.49, 3.78, 32.57], [-3.48, 6.7, 31.82], [-0.93, 8.24, 29.97], [-3.27, 9.57, 30.89], [0.72, 5.55, 41.26], [2.5, 3.76, 40.89], [3.1, 6.15, 40.86], [0.12, 3.17, 40.22], [2.04, 5.13, 38.8], [-0.61, 5.97, 38.8], [0.12, 3.17, 37.47], [3.1, 6.15, 36.77], [2.5, 3.77, 36.75], [0.72, 5.55, 36.04], [1.39, 2.81, 34.71], [-1.24, 3.59, 34.66], [0.76, 5.49, 33.35], [2.5, 3.79, 32.64], [3.17, 6.14, 32.41], [0.17, 3.18, 31.81], [3.79, 4.92, 30.03], [-0.34, 5.78, 30.75], [-0.47, 0.79, 41.26], [-4.64, 10.91, 40.89], [-10.0, 7.34, 40.86], [-7.03, 10.32, 40.22], [-11.06, 6.32, 38.8], [-1.8, 1.21, 38.8], [-7.02, 10.32, 37.47], [-10.0, 7.34, 36.77], [-4.64, 10.92, 36.75], [-0.47, 0.79, 36.04], [-5.69, 9.87, 34.73], [3.56, 4.8, 34.69], [-0.52, 0.88, 33.42], [-4.63, 10.87, 32.68], [-10.09, 7.41, 32.62], [-6.97, 10.26, 32.32], [-11.41, 6.2, 30.84], [-1.66, 1.72, 30.2]], "relaxed_positions_A": [[-2.25, 9.64, 6.74], [-0.73, 6.66, 6.75], [-6.03, 8.84, 7.57], [-2.91, 5.87, 7.57], [-3.7, 8.17, 8.08], [-5.24, 11.15, 8.08], [-8.21, 5.23, 9.71], [-0.72, 8.21, 9.71], [-5.96, 5.96, 10.41], [-2.97, 8.94, 10.41], [-3.7, 6.69, 11.12], [-5.23, 9.67, 11.12], [-2.26, 9.65, 12.68], [-0.71, 6.67, 12.68], [-5.96, 8.94, 13.39], [-2.98, 5.96, 13.39], [-3.69, 8.22, 14.11], [-5.24, 11.2, 14.11], [-8.22, 5.24, 15.66], [-0.71, 8.22, 15.66], [-5.96, 5.96, 16.37], [-2.98, 8.94, 16.37], [-3.69, 6.67, 17.08], [-5.24, 9.65, 17.08], [-2.26, 9.65, 18.63], [-0.71, 6.67, 18.63], [-5.96, 8.94, 19.35], [-2.98, 5.96, 19.35], [-3.69, 8.22, 20.06], [-5.24, 11.2, 20.06], [-8.22, 5.24, 21.61], [-0.71, 8.22, 21.61], [-5.96, 5.96, 22.33], [-2.98, 8.94, 22.33], [-3.69, 6.67, 23.04], [-5.24, 9.65, 23.04], [-2.27, 9.65, 24.56], [-0.72, 6.68, 24.58], [-5.96, 8.94, 25.32], [-2.99, 5.97, 25.33], [-3.71, 8.22, 26.05], [-5.25, 11.21, 26.04], [-8.05, 5.13, 27.34], [-0.76, 8.17, 27.48], [-5.96, 6.05, 28.36], [-2.93, 9.01, 28.42], [-3.76, 6.82, 29.19], [-5.24, 9.77, 29.08], [-8.21, 9.64, 6.74], [-6.69, 6.66, 6.75], [-0.07, 2.89, 7.57], [-8.87, 5.87, 7.57], [-9.65, 8.17, 8.08], [0.72, 5.19, 8.08], [3.7, 5.23, 9.71], [-6.68, 8.21, 9.71], [0.0, 0.01, 10.41], [2.98, 2.98, 10.41], [-9.66, 6.69, 11.12], [0.73, 3.71, 11.12], [3.69, 3.69, 12.68], [-6.67, 6.67, 12.68], [0.0, 2.98, 13.39], [-8.94, 5.96, 13.39], [2.26, 2.26, 14.11], [0.71, 5.24, 14.11], [3.69, 5.24, 15.66], [-6.67, 8.22, 15.66], [0.0, 0.0, 16.37], [2.98, 2.98, 16.37], [-9.65, 6.67, 17.08], [0.71, 3.69, 17.08], [3.69, 3.69, 18.63], [-6.67, 6.67, 18.63], [0.0, 2.98, 19.35], [-8.94, 5.96, 19.35], [2.26, 2.26, 20.06], [0.71, 5.24, 20.06], [3.69, 5.24, 21.61], [-6.67, 8.22, 21.61], [0.0, 0.0, 22.33], [2.98, 2.98, 22.33], [-9.65, 6.67, 23.04], [0.71, 3.69, 23.04], [-8.22, 9.66, 24.58], [-6.66, 6.68, 24.58], [-0.01, 2.99, 25.31], [-8.95, 5.98, 25.26], [2.25, 2.27, 26.01], [0.72, 5.25, 26.01], [3.69, 5.26, 27.48], [-6.74, 8.23, 27.56], [5.83, 6.05, 28.43], [2.97, 3.08, 28.35], [-9.76, 6.84, 29.08], [0.74, 3.81, 29.12], [-2.25, 3.69, 6.74], [-0.73, 0.7, 6.75], [-0.07, 8.84, 7.57], [3.05, 5.87, 7.57], [-3.7, 2.22, 8.08], [-5.24, 5.19, 8.08], [-2.26, 5.23, 9.71], [-0.72, 2.26, 9.71], [0.0, 5.96, 10.41], [-2.97, 2.98, 10.41], [2.25, 6.69, 11.12], [-5.23, 3.71, 11.12], [-2.26, 3.69, 12.68], [-0.71, 0.71, 12.68], [-5.96, 2.98, 13.39], [2.98, 5.96, 13.39], [-3.69, 2.26, 14.11], [-5.24, 5.24, 14.11], [-2.26, 5.24, 15.66], [-0.71, 2.26, 15.66], [0.0, 5.96, 16.37], [-2.98, 2.98, 16.37], [2.26, 6.67, 17.08], [-5.24, 3.69, 17.08], [-2.26, 3.69, 18.63], [-0.71, 0.71, 18.63], [-5.96, 2.98, 19.35], [2.98, 5.96, 19.35], [-3.69, 2.26, 20.06], [-5.24, 5.24, 20.06], [-2.26, 5.24, 21.61], [-0.71, 2.26, 21.61], [0.0, 5.96, 22.33], [-2.98, 2.98, 22.33], [2.26, 6.67, 23.04], [-5.24, 3.69, 23.04], [-2.28, 3.7, 24.61], [-0.72, 0.73, 24.59], [-5.95, 2.99, 25.26], [2.97, 5.98, 25.26], [-3.72, 2.26, 26.04], [-5.21, 5.24, 26.03], [-2.26, 5.24, 27.63], [-0.76, 2.31, 27.57], [-0.08, 5.99, 28.36], [-2.94, 3.01, 28.38], [1.99, 6.92, 29.46], [-5.08, 3.96, 29.38], [-3.92, 4.28, 41.31], [-2.13, 2.49, 40.94], [-1.53, 4.87, 40.91], [1.45, 7.85, 40.27], [-2.59, 3.85, 38.86], [-5.25, 4.7, 38.86], [1.45, 7.85, 37.52], [-1.53, 4.87, 36.82], [-2.13, 2.49, 36.81], [-3.91, 4.28, 36.1], [2.77, 7.47, 34.7], [0.1, 8.21, 34.7], [-3.96, 4.24, 33.38], [-2.11, 2.44, 32.53], [-1.6, 4.86, 32.6], [1.45, 7.77, 31.96], [-2.95, 3.99, 30.71], [-7.88, 5.25, 29.72], [-7.49, 7.85, 41.31], [-5.7, 6.06, 40.94], [-5.11, 8.44, 40.91], [-8.09, 5.47, 40.27], [-6.17, 7.43, 38.86], [-8.82, 8.27, 38.86], [-8.08, 5.47, 37.52], [-5.11, 8.45, 36.82], [-5.7, 6.07, 36.81], [-7.49, 7.85, 36.1], [-6.78, 5.04, 34.77], [-9.46, 5.91, 34.75], [-7.49, 7.84, 33.4], [-5.67, 6.02, 32.78], [-5.08, 8.39, 32.62], [-8.07, 5.47, 32.29], [-6.21, 7.16, 30.65], [-8.55, 8.4, 30.75], [-2.73, 9.04, 41.31], [-0.94, 7.25, 40.94], [-6.3, 3.68, 40.91], [-3.32, 6.66, 40.27], [-1.4, 8.62, 38.86], [-4.05, 9.46, 38.86], [-3.32, 6.66, 37.52], [-6.3, 3.68, 36.82], [-0.94, 7.26, 36.81], [-2.72, 9.04, 36.1], [-1.97, 6.24, 34.69], [-4.59, 7.04, 34.76], [-2.7, 8.94, 33.48], [-1.01, 7.33, 32.47], [-6.3, 3.66, 32.63], [-3.4, 6.61, 31.88], [-0.96, 8.25, 29.97], [-3.53, 9.39, 30.88], [0.85, 5.47, 41.31], [2.64, 3.68, 40.94], [3.23, 6.06, 40.91], [0.25, 3.08, 40.27], [2.17, 5.05, 38.86], [-0.48, 5.89, 38.86], [0.26, 3.09, 37.52], [3.23, 6.07, 36.82], [2.64, 3.68, 36.81], [0.85, 5.47, 36.1], [1.5, 2.7, 34.76], [-1.12, 3.49, 34.69], [0.83, 5.48, 33.33], [2.56, 3.72, 32.72], [3.26, 6.05, 32.59], [0.29, 3.13, 31.86], [3.71, 5.02, 29.93], [-0.56, 5.73, 30.68], [-0.34, 0.7, 41.31], [-4.51, 10.83, 40.94], [-9.87, 7.25, 40.91], [-6.89, 10.23, 40.27], [-10.93, 6.24, 38.86], [-1.67, 1.12, 38.86], [-6.89, 10.23, 37.52], [-9.87, 7.26, 36.82], [-4.51, 10.83, 36.81], [-0.34, 0.7, 36.1], [-5.55, 9.81, 34.76], [3.68, 4.7, 34.74], [-0.38, 0.79, 33.47], [-4.52, 10.82, 32.67], [-9.91, 7.31, 32.64], [-6.91, 10.21, 32.28], [-11.36, 6.22, 30.86], [-1.53, 1.78, 30.06]], "largest_force_eV_per_A": 0.05}, "notes_on_the_results": {"warnings": ["The Fermi level has reached r²SCAN's own conduction band, whose carriers hold it back, so the barriers are less sure. The edges are read just behind the relaxed atoms.", "A negative barrier's size isn't reliable, since the edges were corrected after the charge had settled, and the k-mesh misses the band's extremum. It means that there is little or no barrier, and that the other is about the gap.", "The interface has rearranged, moving an atom of Al in CuAl₂ by 2.8 Å. The work includes that, and another search could end elsewhere."]}, "run_times": ["structure search with the learned potential PET-MAD and D3 (234 atoms): 587 s on 16 vCPUs (AMD EPYC).", "r²SCAN+rVV10 potentials and edges of a bulk crystal in our DFT code (12 atoms): 6 s on 16 vCPUs (AMD EPYC).", "HSE06 band edges of a bulk crystal in our DFT code (12 atoms): 13 s on 16 vCPUs (AMD EPYC).", "r²SCAN+rVV10 relaxation of a slab in our DFT code, 5 runs (90 to 234 atoms): 69 to 1,007 s each on 16 vCPUs (AMD EPYC, Intel Xeon).", "r²SCAN+rVV10 single point of a slab in our DFT code, 2 runs (234 atoms): 448 to 534 s each on 60 vCPUs (AMD EPYC).", "r²SCAN+rVV10 single point of a slab in our DFT code, 3 runs (90 to 144 atoms): 104 to 485 s each on 16 vCPUs (AMD EPYC, Intel Xeon)."]}